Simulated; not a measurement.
{"property": "segregation of a dopant, solute or vacancy to a planar fault", "host": "MoSi2", "host_structure": "C11b", "fault": "stacking fault on (1 1 0), with a shift of 1/4[1 -1 1]", "guest": "Ga on a site of Mo", "series": ["Guests on sites of Mo at the stacking fault on (1 1 0), with a shift of 1/4[1 -1 1] in C11b MoSi2"], "definition": "A segregation energy is that of the cell with the guest at a site, less that with it at the reference, 12.4 Å from the fault's middle. A negative one means that the fault binds the guest.", "method": "r²SCAN in our DFT code, with plane waves and PAW, in a fixed periodic cell of 132 sites, in which the faults lie 25 Å apart and the guest 9.0 Å from its images. The learned potential PET-MAD, which knows no charge, relaxed 15 starts, with the guest or its neighbours pushed off each site. r²SCAN relaxed every atom, from each ideal site, keeping each start's symmetry. The plane waves faded out smoothly about a cutoff of 450 eV, with Gaussian smearing of 0.2 eV, and energies are taken to zero width. It was relaxed on 3×3×1 k-points, and its energy is on 8×8×2. Our DFT code's search for lower electronic states ran on each final structure, on the coarser mesh, and included magnetic ones. PBEsol and RPBE repeated the main sites as single points on r²SCAN's structures, at 300 and 300 eV. The structures were scaled by 0.998 for PBEsol and 1.010 for RPBE, which brings the pure host to that functional's own volume. As one of a random few per cent, r²SCAN's single points were repeated in VASP 6.6.1, at 520 eV and from our DFT code's moments, on the coarser mesh and with our DFT code's change to the finer one added. There is no spin–orbit coupling, and no vibration or temperature. Neighbours are listed out to 3.14 Å, or to 1.22 times the nearest one's distance if that is more.", "known_errors": "These segregation energies haven't been checked against measurements. Wider or longer cells, or denser k-meshes, moved the energies of ten substitutional solutes in nonmagnetic elemental metals by 0.005 eV (5%) on average, and at most by 0.02. Larger cells weren't tried in compounds. A search with three times the starts and no symmetry changed one of 13 cases drawn at random, none of them an interstitial, by over 0.01 eV. That was Ni in TiN, by 0.06, which can leave its site in several directions. A metal's expansion is an estimate, corrected by the finer mesh's stress and a guessed stiffness, and can differ by 0.05 Å from its relaxed structure's.", "segregation_energy_on_the_site_nearest_the_fault's_middle_eV": {"r2SCAN": 0.087, "PBEsol": 0.124, "RPBE": 0.119, "r2SCAN in VASP": 0.078}, "agreement": "The methods agree on the sign. They span 0.046, or 45% of their mean size.", "lowest_site_near_the_fault": {"height_ang": -3.35, "segregation_energy_eV": {"r2SCAN": -0.205, "PBEsol": -0.169, "RPBE": -0.18, "r2SCAN in VASP": -0.207}}, "sites": [{"height_ang": -1.1, "segregation_energy_eV": {"r2SCAN": 0.087, "PBEsol": 0.124, "RPBE": 0.119, "r2SCAN in VASP": 0.078}, "r2SCAN": {"without_the_guest": {"neighbours_ang": "2 Si at 2.573, 4 Si at 2.595, 2 Si at 2.606, 2 Si at 2.630", "bader_charge_e": 0.14}, "neighbours_ang": "2 Si at 2.513, 2 Si at 2.607, 2 Si at 2.612, 3 Si at 2.715, 1 Si at 2.719, 2 Mo at 3.070", "move_off_the_site_ang": 0.19, "bader_charge_e": 0.39, "segregation_on_the_coarser_mesh_eV": 0.031}}, {"height_ang": -3.35, "segregation_energy_eV": {"r2SCAN": -0.205, "PBEsol": -0.169, "RPBE": -0.18, "r2SCAN in VASP": -0.207}, "r2SCAN": {"without_the_guest": {"neighbours_ang": "2 Si at 2.596, 2 Si at 2.601, 2 Si at 2.607, 2 Si at 2.612, 2 Si at 2.623", "bader_charge_e": 0.16}, "neighbours_ang": "2 Si at 2.548, 2 Si at 2.657, 2 Si at 2.673, 2 Si at 2.679, 2 Si at 2.875, 2 Mo at 2.997", "move_off_the_site_ang": 0.28, "bader_charge_e": 0.31, "segregation_on_the_coarser_mesh_eV": -0.193}}, {"height_ang": -5.61, "segregation_energy_eV": {"r2SCAN": 0.031}, "r2SCAN": {"without_the_guest": {"neighbours_ang": "2 Si at 2.597, 4 Si at 2.603, 2 Si at 2.609, 2 Si at 2.624", "bader_charge_e": 0.16}, "neighbours_ang": "2 Si at 2.665, 4 Si at 2.677, 2 Si at 2.681, 2 Si at 2.718, 2 Mo at 3.157, 2 Mo at 3.234", "move_off_the_site_ang": 0.05, "bader_charge_e": 0.37, "segregation_on_the_coarser_mesh_eV": 0.045}}, {"height_ang": -10.15, "segregation_energy_eV": {"r2SCAN": 0.006}, "r2SCAN": {"without_the_guest": {"neighbours_ang": "8 Si at 2.604, 2 Si at 2.622", "bader_charge_e": 0.16}, "neighbours_ang": "2 Si at 2.662, 4 Si at 2.677, 2 Si at 2.693, 2 Si at 2.715, 2 Mo at 3.178, 2 Mo at 3.213", "move_off_the_site_ang": 0.02, "bader_charge_e": 0.36, "segregation_on_the_coarser_mesh_eV": 0.007}}, {"height_ang": -12.41, "role": "the reference", "stands_at_eV": 0.0, "r2SCAN": {"without_the_guest": {"neighbours_ang": "8 Si at 2.604, 2 Si at 2.622", "bader_charge_e": 0.16}, "neighbours_ang": "2 Si at 2.663, 4 Si at 2.677, 4 Si at 2.704, 4 Mo at 3.195", "move_off_the_site_ang": 0.0, "bader_charge_e": 0.36}}], "relaxation_volume_at_the_reference_from_the_cell's_pressure_r2SCAN_ang3": 4.6, "clean_fault_r2SCAN": {"energy_mJ_per_m2": 323, "expansion_along_the_normal_ang": -0.08, "volume_for_each_site_ang3": 13.32}, "perfect_crystal_r2SCAN": {"space_group": "I4/mmm (139)", "unstrained_cell_to_which_the_indices_refer": {"a_ang": 3.202, "b_ang": 3.202, "c_ang": 7.818, "alpha": 90.0, "beta": 90.0, "gamma": 90.0}, "bulk_modulus_at_fixed_shape_and_sites_GPa": 222}, "structures_r2SCAN": {"about": "The atoms are those nearest the guest, in Å from it, with z along the fault's normal.", "cell_ang": [[9.035, 0.0, 0.0], [4.496, 7.837, 0.0], [-2.259, 0.0, 24.824]], "at_a_height_of_-1.1_ang": ["Ga 0.000 0.000 0.000", "Si -1.155 -0.658 -2.133", "Si 1.152 0.662 -2.134", "Si -0.003 -2.599 0.180", "Si 0.001 2.602 0.179", "Si -2.243 -1.321 0.219", "Si 2.241 1.324 0.219", "Si 0.001 -1.283 2.392", "Si 2.343 -1.357 0.204", "Si -0.004 1.285 2.393", "Si -2.346 1.359 0.204", "Mo 1.152 -1.956 -2.064", "Mo -1.154 1.959 -2.064", "Mo 2.269 0.015 2.428", "Mo -2.274 -0.012 2.428", "Si -1.126 -3.268 -2.075", "Si 1.123 3.271 -2.075", "Si 3.413 -0.652 -2.070", "Si -3.415 0.655 -2.069", "Si 2.248 -2.605 2.434", "Si -2.270 -2.594 2.426", "Si 2.266 2.598 2.427", "Si -2.252 2.608 2.434", "Mo -0.001 0.001 -4.330", "Mo 3.380 1.966 -2.071", "Mo -3.382 -1.962 -2.072", "Mo -2.250 -3.917 0.182", "Mo -4.519 0.002 0.202", "Mo 0.011 -3.906 2.422", "Mo -0.016 3.908 2.422"], "at_the_reference": ["Ga 0.000 0.000 0.000", "Si -2.304 -1.334 0.000", "Si 2.304 1.334 0.000", "Si -0.043 2.677 0.000", "Si -2.300 1.369 0.000", "Si 2.300 -1.369 0.000", "Si 0.043 -2.677 0.000", "Si -1.122 -0.650 2.373", "Si -1.123 -0.650 -2.373", "Si 1.123 0.650 2.373", "Si 1.122 0.650 -2.373", "Mo -1.131 1.953 2.261", "Mo -1.131 1.953 -2.261", "Mo 1.131 -1.953 2.261", "Mo 1.131 -1.953 -2.261", "Si -3.400 0.649 2.280", "Si 1.129 3.272 -2.280", "Si -1.129 -3.272 2.280", "Si 3.400 -0.649 -2.280", "Si 1.129 3.272 2.280", "Si -3.400 0.649 -2.280", "Si 3.400 -0.649 2.280", "Si -1.129 -3.272 -2.280", "Mo -3.366 -1.949 2.266", "Mo 3.366 1.949 -2.266", "Mo -3.367 -1.950 -2.266", "Mo 3.367 1.950 2.266", "Mo 2.248 3.918 0.000", "Mo 4.517 0.000 0.000", "Mo 0.000 0.000 -4.555"]}, "run_times": ["r²SCAN relaxation of the perfect crystal, in our DFT code (3 atoms): 56 s on 8 vCPUs (AMD EPYC).", "a search of a boundary's structures on the learned potential PET-MAD (33 atoms): 34 s on 16 vCPUs (Intel Xeon).", "r²SCAN relaxation of a fault, with single points of it and of the perfect crystal, in our DFT code (33 atoms): 749 s on 16 vCPUs (AMD EPYC).", "a search of a guest's sites and forms on the learned potential PET-MAD (132 atoms): 40 s on 16 vCPUs (AMD EPYC).", "r²SCAN runs of the wide cell without a guest, in our DFT code, 2 runs (132 atoms): 128 to 306 s each on 16 vCPUs (AMD EPYC).", "r²SCAN relaxation and single point of a guest at one site, in our DFT code, 5 runs (132 atoms): 970 to 2,316 s each on 16 vCPUs (Intel Xeon, Intel Xeon 6975P-C).", "PBEsol search for the perfect crystal's volume, in our DFT code (3 atoms): 12 s on 8 vCPUs (AMD EPYC).", "PBEsol single points on r²SCAN's structures, in our DFT code, 3 runs (132 atoms): 236 to 652 s each on 16 vCPUs (Intel Xeon 6975P-C, Intel Xeon Platinum 8488C).", "RPBE search for the perfect crystal's volume, in our DFT code (3 atoms): 15 s on 8 vCPUs (AMD EPYC).", "RPBE single points on r²SCAN's structures, in our DFT code, 3 runs (132 atoms): 366 to 445 s each on 16 vCPUs (Intel Xeon, Intel Xeon 6975P-C)."]}